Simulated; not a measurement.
{"material": "P6₃/mmc Hf(10-11) on I4₁/amd ZrSiO₄(100)", "family": "metals on semiconductors and insulators", "design": {"substrate": "ZrSiO4", "film": "Hf", "fit": 1}, "method": "One abrupt interface between two stoichiometric slabs in vacuum, at 0 K, with the film strained to the substrate. Indices are on the axes of each space group's standard setting. Each crystal was relaxed beforehand in r²SCAN+rVV10 in VASP. The learned potential PET-MAD ranked its faces and endings, and with D3 chose the arrangement, and but for magnetic metals and some other magnets set the film's thinning and inner displacements and each slab's far face, which DFT holds as they are. r²SCAN+rVV10 in our DFT code (PAW, 480 eV, dipole correction) relaxed up to 6 Å on each side of the interface, and the same atoms of each slab alone, for up to three pairs of endings. The values are those of the pair with the highest work of separation less the cost of its two cuts, which is the potential's less what the bare slabs gain in DFT. Band edges are those of the unstrained bulk crystals in HSE06, plus any spin–orbit shift from r²SCAN in VASP, lined up by the atoms' potentials in each slab's middle, and followed to the interface along any field there.", "check_against_measurements": {"summary": "The barriers were compared with published measurements on 249 pairs, whatever face was measured and with a pair's two barriers related by its measured gap, and were 0.45 eV off for electrons and 0.53 for holes (root mean square), with the largest misses on wide gaps. Their differences between two substrates under one metal beat predicting none, though for electrons only narrowly without the gaps of over 5 eV, but those between two metals on one substrate didn't: they were 0.44 eV off against 0.38, though 70% of those measured at 0.2 eV or more had the right sign. The works were compared with those of 62 pairs, mostly from liquid drops on ceramics or glass and then raised by 28% (the median by which the solid metals' calculated surface energies exceed their liquids' measured surface tensions), and were 0.76 J/m² too high on average, most of all on nitrides, SiC and diamond, and their differences were worse than predicting none (1.04 against 0.54 J/m²). The dipole is unchecked. Where two metals' barriers were calculated to differ by 0.65 eV or more, the measured difference was typically a third of that, so a ranking of metals is the calculation's, and may not hold in real contacts. The 25 electron barriers that were calculated at 0.6 eV or less, with 1.5 eV or more for holes, were 0.5 eV too low on average. About a fifth of the library was added after this comparison: most of its magnets, ordered alloys and semimetals, every crystal of over 24 atoms, and those with Pr, Nd or a noble gas. Eleven electron barriers with those metals, seven of them Cr's, were then 0.77 eV off, or 0.43 without Cr on BN, which was 2.2 eV too low. Three more were stopped unfinished.", "properties": {"electron barrier": {"bar": "missed, with an error in a change of substrate of 0.63 eV, against a bar of 0.40 and 1.31 for predicting no change", "least_change_taken_as_resolved": "0.65 eV"}, "hole barrier": {"bar": "missed, with an error in a change of substrate of 0.80 eV, against a bar of 0.40 and 1.71 for predicting no change", "least_change_taken_as_resolved": "0.8 eV"}}, "failed": {"a barrier's change between two metals on one substrate": "an error of 0.44 eV, against a bar of 0.40 and 0.38 for predicting no change", "work of separation": "an error in a change of 1.04 J/m², against a bar of 0.45 and 0.54 for predicting no change"}}, "known_limit": "Against measurements of liquid metals on crystals with a gap, this method's works of separation did worse than predicting no change. They are those of ideal, clean faces, and can be many times the measured ones, above all on diamond, SiC and nitrides.", "warnings": ["Nothing tests how far the two crystals would react in time, or whether this interface could be grown. Other faces, endings or oxygen contents can give very different values."], "substrate": {"formula": "ZrSiO4", "space_group": "I4_1/amd", "lattice_lengths_A": [6.605, 6.605, 5.99], "face": "(100)", "cells_in_the_ending": 1, "outer_planes_before_relaxing": "O₂, Zr₂Si₂O₄ at 1.2 Å, O₂ at 2.4 Å", "on_the_relaxed_bare_face": "each element's outermost atom lies at a depth of 0.0 Å for O, 1.1 Å for Si and 1.2 Å for Zr", "hse06_gap_eV": 6.49, "r2scan_rvv10_gap_without_spin_orbit_coupling_eV": 5.27, "spin_orbit_coupling_included": true, "bare_ionisation_energy_eV": 9.0, "bare_electron_affinity_eV": 2.51}, "film": {"formula": "Hf", "space_group": "P6_3/mmc", "lattice_lengths_A": [3.183, 3.183, 5.022], "face": "(10-11)", "cells_in_the_ending": 1, "outer_planes_before_relaxing": "Hf, Hf at 0.4 Å, Hf at 2.4 Å, Hf at 2.8 Å", "note": "The lattice lengths are the unstrained crystal's, and the bare levels the strained film's.", "bare_work_function_eV": 3.82}, "fit": "4 cells of Hf(10-11) on 2 of ZrSiO₄(100), with [1-210] along [010], in 79.1 Å² and 184 atoms; the film is strained by +4.5% and +3.8% in the plane and −2.6% along its normal", "values": {"electron_barrier_eV": 1.24, "hole_barrier_eV": 5.25, "work_of_separation_J_per_m2": 1.92, "shortest_distance_across_A": 2.09, "interface_dipole_eV": 0.06}, "standard_errors": {}, "definitions": {"electron_barrier_eV": "The substrate's conduction edge less the Fermi level.", "hole_barrier_eV": "The Fermi level less the substrate's valence edge.", "work_of_separation_J_per_m2": "The energy to part the interface into two relaxed slabs, with the film still strained.", "shortest_distance_across_A": "The shortest distance between an atom of the substrate and one of the film.", "interface_dipole_eV": "How far joining raises the film's levels against the substrate's, from where a common vacuum level puts them."}, "search": ["the learned potential PET-MAD, with D3's dispersion, relaxed 32 placings, and has a work of separation of 2.08 J/m² for this one", "ZrSiO₄ ends, before relaxing and in one cell of its face, in O₂, Zr₂Si₂O₄ at 1.2 Å, O₂ at 2.4 Å", "Hf ends, before relaxing and in one cell of its face, in Hf, Hf at 0.4 Å, Hf at 2.4 Å, Hf at 2.8 Å"], "other_endings": [], "bonding": "shortest distance across 2.09 Å (Hf–O, the film's atom first); contacts within 1.17 times their covalent radii and 0.7 Å of both atoms' shortest: Hf–O 12.6 per nm² at 2.09–2.74 Å, Hf–Zr 2.5 per nm² at 3.08 Å", "structure": {"cell_A": [[0.0, 6.605, 0.0], [-11.979, 0.0, 0.0], [0.0, 0.0, 43.2]], "symbols": "O O Zr Zr Si Si O O O O O O O O Zr Zr Si Si O O O O O O O O Zr Zr Si Si O O O O O O O O Zr Zr Si Si O O O O O O O O Zr Zr Si Si O O O O O O O O Zr Zr Si Si O O O O O O O O Zr Zr Si Si O O O O O O O O Zr Zr Si Si O O O O O O O O Zr Zr Si Si O O O O O O O O Zr Zr Si Si O O O O O O O O Zr Zr Si Si O O O O O O O O Zr Zr Si Si O O O O O O Hf Hf Hf Hf Hf Hf Hf Hf Hf Hf Hf Hf Hf Hf Hf Hf Hf Hf Hf Hf Hf Hf Hf Hf Hf Hf Hf Hf Hf Hf Hf Hf Hf Hf Hf Hf Hf Hf Hf Hf", "substrate_atoms": 144, "positions_from_the_learned_potential_A": [[-1.24, 3.3, 6.54], [-0.26, 6.6, 6.54], [-4.56, 6.6, 7.76], [-2.92, 3.3, 7.76], [-6.02, 3.3, 7.6], [-1.47, 6.6, 7.6], [-4.88, 2.11, 7.58], [-2.6, 1.19, 7.58], [-4.88, 4.49, 7.58], [-2.6, 5.41, 7.58], [-0.49, 6.6, 8.95], [-1.01, 3.3, 8.95], [-4.09, 6.6, 9.8], [-3.4, 3.3, 9.8], [-1.48, 3.3, 11.01], [-6.01, 6.61, 11.01], [-3.0, 6.6, 11.01], [-4.48, 3.3, 11.01], [-1.93, 5.38, 11.02], [-5.55, 4.52, 11.02], [-1.93, 1.22, 11.02], [-5.55, 2.08, 11.02], [-3.42, 3.3, 12.23], [-4.07, 0.0, 12.23], [-1.07, 3.3, 13.1], [-0.42, 0.0, 13.1], [-4.49, 0.0, 14.32], [-2.99, 3.3, 14.32], [-5.99, 3.3, 14.32], [-1.5, 0.0, 14.32], [-4.92, 2.08, 14.32], [-2.57, 1.22, 14.32], [-4.92, 4.52, 14.32], [-2.57, 5.39, 14.32], [-0.42, 0.0, 15.53], [-1.07, 3.3, 15.53], [-4.07, 0.0, 16.4], [-3.42, 3.3, 16.4], [-1.5, 3.3, 17.62], [-5.99, 0.0, 17.62], [-2.99, 0.0, 17.62], [-4.49, 3.3, 17.62], [-1.92, 5.39, 17.62], [-5.57, 4.52, 17.62], [-1.92, 1.22, 17.62], [-5.57, 2.08, 17.62], [-3.42, 3.3, 18.84], [-4.07, 0.0, 18.84], [-1.07, 3.3, 19.7], [-0.42, 0.0, 19.7], [-4.5, 6.6, 20.87], [-3.0, 3.3, 20.88], [-5.99, 3.29, 20.91], [-1.51, 6.6, 20.89], [-4.9, 2.08, 20.91], [-2.57, 1.22, 20.96], [-4.92, 4.52, 20.93], [-2.58, 5.39, 20.93], [-0.42, 6.57, 22.1], [-1.0, 3.34, 22.19], [-4.13, 6.56, 23.07], [-3.48, 3.34, 23.04], [-1.48, 3.41, 24.26], [-6.03, 6.51, 24.13], [-2.96, 0.11, 24.18], [-4.43, 3.27, 24.33], [-1.91, 5.48, 24.12], [-5.52, 4.48, 24.63], [-1.88, 1.31, 24.01], [-5.48, 2.02, 24.45], [-3.29, 3.45, 25.49], [-3.74, 0.3, 25.6], [-7.23, 3.3, 6.54], [-6.25, 6.6, 6.54], [-10.55, 6.6, 7.76], [-8.91, 3.3, 7.76], [-0.03, 3.3, 7.6], [-7.46, 6.6, 7.6], [-10.87, 2.11, 7.58], [-8.59, 1.19, 7.58], [-10.87, 4.49, 7.58], [-8.59, 5.41, 7.58], [-6.48, 6.6, 8.95], [-7.0, 3.3, 8.95], [-10.08, 6.6, 9.8], [-9.39, 3.3, 9.8], [-7.47, 3.3, 11.01], [-0.02, 6.61, 11.01], [-8.99, 6.6, 11.01], [-10.47, 3.3, 11.01], [-7.92, 5.38, 11.02], [-11.54, 4.52, 11.02], [-7.92, 1.22, 11.02], [-11.54, 2.08, 11.02], [-9.41, 3.3, 12.23], [-10.06, 0.0, 12.23], [-7.06, 3.3, 13.1], [-6.41, 0.0, 13.1], [-10.48, 0.0, 14.32], [-8.98, 3.3, 14.32], [0.0, 3.3, 14.32], [-7.49, 0.0, 14.32], [-10.91, 2.08, 14.32], [-8.56, 1.22, 14.32], [-10.91, 4.52, 14.32], [-8.56, 5.39, 14.32], [-6.41, 0.0, 15.53], [-7.06, 3.3, 15.53], [-10.06, 0.0, 16.4], [-9.41, 3.3, 16.4], [-7.49, 3.3, 17.62], [0.0, 0.0, 17.62], [-8.98, 0.0, 17.62], [-10.48, 3.3, 17.62], [-7.91, 5.39, 17.62], [-11.56, 4.52, 17.62], [-7.91, 1.22, 17.62], [-11.56, 2.08, 17.62], [-9.41, 3.3, 18.84], [-10.06, 0.0, 18.84], [-7.06, 3.3, 19.7], [-6.41, 0.0, 19.7], [-10.49, 0.0, 20.87], [-8.99, 3.3, 20.88], [-11.98, 3.31, 20.91], [-7.5, 0.01, 20.89], [-10.91, 2.09, 20.93], [-8.57, 1.22, 20.93], [-10.89, 4.52, 20.92], [-8.56, 5.39, 20.96], [-6.41, 0.03, 22.1], [-6.99, 3.27, 22.19], [-10.12, 0.05, 23.07], [-9.47, 3.27, 23.04], [-7.47, 3.2, 24.26], [-0.04, 0.1, 24.13], [-8.95, 6.5, 24.18], [-10.42, 3.34, 24.33], [-7.87, 5.3, 24.01], [-11.47, 4.59, 24.45], [-7.9, 1.13, 24.11], [-11.51, 2.14, 24.63], [-9.28, 3.16, 25.49], [-9.73, 6.31, 25.6], [-2.91, 5.78, 36.66], [-6.26, 5.78, 36.23], [-4.23, 4.13, 34.49], [-7.54, 4.13, 33.97], [-5.66, 5.79, 32.07], [-2.92, 4.13, 31.63], [-7.05, 4.2, 29.73], [-4.29, 5.79, 29.28], [-2.38, 3.86, 27.37], [-5.82, 4.44, 26.97], [-8.9, 0.82, 36.66], [-0.27, 0.83, 36.23], [-10.22, 5.79, 34.49], [-1.55, 5.78, 33.97], [-11.65, 0.83, 32.07], [-8.91, 5.79, 31.63], [-1.05, 5.76, 29.69], [-10.27, 0.83, 29.28], [-8.37, 6.01, 27.29], [-11.62, 5.5, 26.93], [-2.91, 2.48, 36.66], [-6.26, 2.48, 36.23], [-4.23, 0.83, 34.49], [-7.54, 0.83, 33.97], [-5.66, 2.48, 32.07], [-2.92, 0.83, 31.63], [-7.04, 0.86, 29.69], [-4.34, 2.48, 29.25], [-2.38, 0.61, 27.29], [-5.63, 1.12, 26.93], [-8.9, 4.13, 36.66], [-0.27, 4.13, 36.23], [-10.22, 2.48, 34.49], [-1.55, 2.48, 33.97], [-11.65, 4.13, 32.07], [-8.91, 2.48, 31.63], [-1.06, 2.42, 29.72], [-10.33, 4.14, 29.24], [-8.36, 2.76, 27.37], [-11.81, 2.17, 26.97]], "relaxed_positions_A": [[-1.24, 3.3, 6.54], [-0.26, 6.6, 6.54], [-4.56, 6.6, 7.76], [-2.92, 3.3, 7.76], [-6.02, 3.3, 7.6], [-1.47, 6.6, 7.6], [-4.88, 2.11, 7.58], [-2.6, 1.19, 7.58], [-4.88, 4.49, 7.58], [-2.6, 5.41, 7.58], [-0.49, 6.6, 8.95], [-1.01, 3.3, 8.95], [-4.09, 6.6, 9.8], [-3.4, 3.3, 9.8], [-1.48, 3.3, 11.01], [-6.01, 6.61, 11.01], [-3.0, 6.6, 11.01], [-4.48, 3.3, 11.01], [-1.93, 5.38, 11.02], [-5.55, 4.52, 11.02], [-1.93, 1.22, 11.02], [-5.55, 2.08, 11.02], [-3.42, 3.3, 12.23], [-4.07, 0.0, 12.23], [-1.07, 3.3, 13.1], [-0.42, 0.0, 13.1], [-4.49, 0.0, 14.32], [-2.99, 3.3, 14.32], [-5.99, 3.3, 14.32], [-1.5, 0.0, 14.32], [-4.92, 2.08, 14.32], [-2.57, 1.22, 14.32], [-4.92, 4.52, 14.32], [-2.57, 5.39, 14.32], [-0.42, 0.0, 15.53], [-1.07, 3.3, 15.53], [-4.07, 0.0, 16.4], [-3.42, 3.3, 16.4], [-1.5, 3.3, 17.62], [-5.99, 0.0, 17.62], [-2.99, 0.0, 17.62], [-4.49, 3.3, 17.62], [-1.92, 5.39, 17.62], [-5.57, 4.52, 17.62], [-1.92, 1.22, 17.62], [-5.57, 2.08, 17.62], [-3.42, 3.3, 18.84], [-4.07, 0.0, 18.84], [-1.07, 3.3, 19.7], [-0.42, 0.0, 19.7], [-4.49, 6.61, 20.91], [-3.0, 3.3, 20.94], [-5.98, 3.3, 20.92], [-1.5, 6.6, 20.91], [-4.9, 2.09, 20.9], [-2.56, 1.21, 20.95], [-4.91, 4.52, 20.91], [-2.58, 5.38, 20.92], [-0.39, 6.56, 22.09], [-1.02, 3.32, 22.17], [-4.08, 6.54, 23.06], [-3.51, 3.34, 23.03], [-1.49, 3.38, 24.29], [-5.96, 6.52, 24.17], [-2.92, 0.09, 24.2], [-4.44, 3.27, 24.34], [-1.87, 5.46, 24.15], [-5.53, 4.47, 24.65], [-1.86, 1.3, 23.99], [-5.48, 2.02, 24.45], [-3.28, 3.42, 25.47], [-3.8, 0.25, 25.56], [-7.23, 3.3, 6.54], [-6.25, 6.6, 6.54], [-10.55, 6.6, 7.76], [-8.91, 3.3, 7.76], [-0.03, 3.3, 7.6], [-7.46, 6.6, 7.6], [-10.87, 2.11, 7.58], [-8.59, 1.19, 7.58], [-10.87, 4.49, 7.58], [-8.59, 5.41, 7.58], [-6.48, 6.6, 8.95], [-7.0, 3.3, 8.95], [-10.08, 6.6, 9.8], [-9.39, 3.3, 9.8], [-7.47, 3.3, 11.01], [-0.02, 6.61, 11.01], [-8.99, 6.6, 11.01], [-10.47, 3.3, 11.01], [-7.92, 5.38, 11.02], [-11.54, 4.52, 11.02], [-7.92, 1.22, 11.02], [-11.54, 2.08, 11.02], [-9.41, 3.3, 12.23], [-10.06, 0.0, 12.23], [-7.06, 3.3, 13.1], [-6.41, 0.0, 13.1], [-10.48, 0.0, 14.32], [-8.98, 3.3, 14.32], [0.0, 3.3, 14.32], [-7.49, 0.0, 14.32], [-10.91, 2.08, 14.32], [-8.56, 1.22, 14.32], [-10.91, 4.52, 14.32], [-8.56, 5.39, 14.32], [-6.41, 0.0, 15.53], [-7.06, 3.3, 15.53], [-10.06, 0.0, 16.4], [-9.41, 3.3, 16.4], [-7.49, 3.3, 17.62], [0.0, 0.0, 17.62], [-8.98, 0.0, 17.62], [-10.48, 3.3, 17.62], [-7.91, 5.39, 17.62], [-11.56, 4.52, 17.62], [-7.91, 1.22, 17.62], [-11.56, 2.08, 17.62], [-9.41, 3.3, 18.84], [-10.06, 0.0, 18.84], [-7.06, 3.3, 19.7], [-6.41, 0.0, 19.7], [-10.48, 0.0, 20.91], [-8.98, 3.3, 20.94], [-11.97, 3.31, 20.92], [-7.49, 0.01, 20.91], [-10.9, 2.08, 20.91], [-8.56, 1.22, 20.92], [-10.88, 4.52, 20.9], [-8.55, 5.39, 20.95], [-6.38, 0.04, 22.09], [-7.01, 3.28, 22.17], [-10.07, 0.06, 23.06], [-9.5, 3.27, 23.03], [-7.48, 3.22, 24.29], [0.03, 0.09, 24.17], [-8.91, 6.52, 24.2], [-10.43, 3.34, 24.34], [-7.85, 5.31, 23.99], [-11.47, 4.59, 24.45], [-7.86, 1.15, 24.15], [-11.52, 2.14, 24.65], [-9.27, 3.19, 25.47], [-9.79, 6.36, 25.56], [-3.16, 5.77, 36.68], [-6.5, 5.78, 36.25], [-4.47, 4.13, 34.51], [-7.79, 4.13, 34.0], [-5.9, 5.78, 32.09], [-3.16, 4.13, 31.65], [-7.28, 4.23, 29.77], [-4.58, 5.83, 29.32], [-2.57, 3.82, 27.39], [-6.0, 4.43, 27.04], [-9.14, 0.82, 36.68], [-0.51, 0.82, 36.25], [-10.46, 5.78, 34.51], [-1.8, 5.78, 34.0], [-11.89, 0.83, 32.09], [-9.15, 5.78, 31.65], [-1.29, 5.72, 29.74], [-10.57, 0.78, 29.32], [-8.64, 5.99, 27.37], [-11.84, 5.51, 27.01], [-3.16, 2.47, 36.68], [-6.5, 2.47, 36.25], [-4.47, 0.83, 34.51], [-7.79, 0.83, 34.0], [-5.9, 2.48, 32.09], [-3.16, 0.83, 31.65], [-7.28, 0.89, 29.74], [-4.62, 2.55, 29.28], [-2.65, 0.62, 27.37], [-5.85, 1.1, 27.01], [-9.14, 4.12, 36.68], [-0.51, 4.12, 36.25], [-10.46, 2.48, 34.51], [-1.8, 2.48, 34.0], [-11.89, 4.13, 32.09], [-9.15, 2.48, 31.65], [-1.29, 2.38, 29.77], [-10.61, 4.06, 29.28], [-8.56, 2.79, 27.39], [-11.99, 2.18, 27.04]], "largest_force_eV_per_A": 0.044}, "run_times": ["structure search with the learned potential PET-MAD and D3 (184 atoms): 701 s on 16 vCPUs (AMD EPYC).", "r²SCAN+rVV10 potentials and edges of a bulk crystal in our DFT code (12 atoms): 5 s on 16 vCPUs (AMD EPYC).", "HSE06 band edges of a bulk crystal in our DFT code (12 atoms): 9 s on 16 vCPUs (AMD EPYC).", "r²SCAN+rVV10 relaxation of a slab in our DFT code, 3 runs (40 to 184 atoms): 115 to 2,422 s each on 16 vCPUs (AMD EPYC, Intel Xeon).", "r²SCAN+rVV10 single point of a slab in our DFT code (184 atoms): 620 s on 60 vCPUs (Intel Xeon).", "r²SCAN+rVV10 single point of a slab in our DFT code, 2 runs (40 to 144 atoms): 84 to 212 s each on 16 vCPUs (AMD EPYC)."]}